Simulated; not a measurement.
{"formula": "Y2RhSbO7", "space_group": "Imma", "property": "orbital make-up of the electronic states", "method": {"name": "r²SCAN, with Löwdin's projections of the states", "program": "our DFT code", "known_error": "In our tests on 61 crystals, our DFT code and VASP agreed within 0.05 eV on a centre and 1 point on a share nine times in ten, but another choice of orbitals often changes a share by 10 to 60% of itself, and typically moves a centre by 0.1 eV, or by 0.3 for an early metal's d and 0.7 for a metal's p."}, "notes": ["Our DFT code projects the states on free atoms' orbitals, made orthogonal by Löwdin's method, and our own script averages over energy, so counts and shares are approximate.", "A shell's centre is the mean energy of the middle 80% of its filled states, over all its element's atoms, and its marks are the means around their 10% and 90% points. Its count includes its share of the bonds, so a formally empty shell has one too.", "What a shell has below the lowest energy that is counted, as in the 2s bands of N, O and F, is left out, so its count can be short.", "Energies are from the valence-band top, and states are counted down to −12 eV, or −17 for Sb 5s. A shell may have gaps between its marks, so its centre is a mean and needn't be a level. Weight in a distant band can pull a mark far out, and the centre too.", "The shares of the highest filled and the lowest empty state are means over any states that are degenerate with them. Those within 0.3 eV can differ, since a flatter band nearby can outweigh that state.", "The rest of the states lies in shells that aren't named, such as most elements' outer s, or in no orbital, as between the atoms. Most metals' empty p shells aren't projected on, so their neighbours' counts and shares take in part of that weight.", "The d shell of Y is wide enough to take in part of the neighbours' states, so its weight in the filled states can be too high.", "These states are calculated without spin–orbit coupling, which would split Sb 5p.", "The remaining notes are on the crystal's structure and ground state.", "In our tests on compounds of Rh, Ir, Pd, Pt or Au with oxygen or a halogen, the gap in r²SCAN was typically 30 to 50% narrower than HSE06's, which may itself be too wide."], "values": {"filled_shells": {"Y 4d": {"electrons_per_atom": 1.1, "centre_eV": -4.96, "lower_mark_eV": -6.8, "upper_mark_eV": -3.0}, "Rh 4d": {"electrons_per_atom": 7.3, "centre_eV": -2.41, "lower_mark_eV": -6.2, "upper_mark_eV": -0.6}, "Sb 5s": {"electrons_per_atom": 0.7, "centre_eV": -10.18, "lower_mark_eV": -11.1, "upper_mark_eV": -5.6}, "Sb 5p": {"electrons_per_atom": 1.1, "centre_eV": -7.1, "lower_mark_eV": -8.7, "upper_mark_eV": -4.5}, "O 2p": {"electrons_per_atom": 5.0, "centre_eV": -4.67, "lower_mark_eV": -7.2, "upper_mark_eV": -2.7}}, "shares_within_0.3_eV_of_the_valence_band_top_percent": {"Rh 4d": 60, "O 2p": 35, "Y 4d": 1, "the rest": 2}, "shares_within_0.3_eV_of_the_conduction_band_bottom_percent": {"Rh 4d": 45, "O 2p": 24, "Sb 5s": 10, "Y 4d": 4, "Sb 5p": 2, "the rest": 15}, "shares_of_the_highest_filled_state_percent": {"Rh 4d": 57, "O 2p": 40, "the rest": 2}, "shares_of_the_lowest_empty_state_percent": {"Rh 4d": 32, "O 2p": 19, "Sb 5s": 15, "Y 4d": 9, "the rest": 25}}, "structure": {"cell": {"a": 7.197, "b": 7.319, "c": 10.195}, "sites": [["Y", "4a", 0, 0, 0], ["Y", "4c", 0.25, 0.25, 0.25], ["Rh", "4d", 0.25, 0.25, 0.75], ["Sb", "4b", 0, 0, 0.5], ["O", "4e", 0, 0.25, 0.1286], ["O", "4e", 0, 0.25, 0.4232], ["O", "4e", 0, 0.25, 0.8486], ["O", "16j", 0.2056, 0.0332, 0.6261]], "relaxed_in": "r²SCAN", "starting_structure": "a guess, made by putting other elements into another crystal's structure, and relaxing or resizing it with learned potentials"}, "ground_state": {"method": "r²SCAN", "program": "our DFT code", "energy_above_hull_meV_per_atom": 0, "magnetic_order": "none"}, "run_times": {"this_property": ["Our DFT code, r²SCAN single point with density of states (22 atoms, 5×5×5 k-mesh, 10×10×10 k-mesh for the density of states): 35 s on 16 vCPUs (AMD EPYC)."]}}